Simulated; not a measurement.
{"material": "P6/mmm ThNi₂(10-10) on P4₂/mnm ZnSb₂O₆(101)", "family": "metals on semiconductors and insulators", "design": {"substrate": "ZnSb2O6", "film": "ThNi2", "fit": 1}, "method": "One abrupt interface between two stoichiometric slabs in vacuum, at 0 K, with the film strained to the substrate. Indices are on the axes of each space group's standard setting. Each crystal was relaxed beforehand in r²SCAN+rVV10 in VASP. The learned potential PET-MAD ranked its faces and endings, and with D3 chose the arrangement, and but for magnetic metals and some other magnets set the film's thinning and inner displacements and each slab's far face, which DFT holds as they are. r²SCAN+rVV10 in our DFT code (PAW, 480 eV, dipole correction) relaxed up to 6 Å on each side of the interface, and the same atoms of each slab alone, for up to three pairs of endings. The values are those of the pair with the highest work of separation less the cost of its two cuts, which is the potential's less what the bare slabs gain in DFT. Band edges are those of the unstrained bulk crystals in HSE06, plus any spin–orbit shift from r²SCAN in VASP, lined up by the atoms' potentials in each slab's middle, and followed to the interface along any field there.", "check_against_measurements": {"summary": "The barriers were compared with published measurements on 249 pairs, whatever face was measured and with a pair's two barriers related by its measured gap, and were 0.45 eV off for electrons and 0.53 for holes (root mean square), with the largest misses on wide gaps. Their differences between two substrates under one metal beat predicting none, though for electrons only narrowly without the gaps of over 5 eV, but those between two metals on one substrate didn't: they were 0.44 eV off against 0.38, though 70% of those measured at 0.2 eV or more had the right sign. The works were compared with those of 62 pairs, mostly from liquid drops on ceramics or glass and then raised by 28% (the median by which the solid metals' calculated surface energies exceed their liquids' measured surface tensions), and were 0.76 J/m² too high on average, most of all on nitrides, SiC and diamond, and their differences were worse than predicting none (1.04 against 0.54 J/m²). The dipole is unchecked. Where two metals' barriers were calculated to differ by 0.65 eV or more, the measured difference was typically a third of that, so a ranking of metals is the calculation's, and may not hold in real contacts. The 25 electron barriers that were calculated at 0.6 eV or less, with 1.5 eV or more for holes, were 0.5 eV too low on average. About a fifth of the library was added after this comparison: most of its magnets, ordered alloys and semimetals, every crystal of over 24 atoms, and those with Pr, Nd or a noble gas. Eleven electron barriers with those metals, seven of them Cr's, were then 0.77 eV off, or 0.43 without Cr on BN, which was 2.2 eV too low. Three more were stopped unfinished.", "properties": {"electron barrier": {"bar": "missed, with an error in a change of substrate of 0.63 eV, against a bar of 0.40 and 1.31 for predicting no change", "least_change_taken_as_resolved": "0.65 eV"}, "hole barrier": {"bar": "missed, with an error in a change of substrate of 0.80 eV, against a bar of 0.40 and 1.71 for predicting no change", "least_change_taken_as_resolved": "0.8 eV"}}, "failed": {"a barrier's change between two metals on one substrate": "an error of 0.44 eV, against a bar of 0.40 and 0.38 for predicting no change", "work of separation": "an error in a change of 1.04 J/m², against a bar of 0.45 and 0.54 for predicting no change"}}, "known_limit": "Against measurements of liquid metals on crystals with a gap, this method's works of separation did worse than predicting no change. They are those of ideal, clean faces, and can be many times the measured ones, above all on diamond, SiC and nitrides.", "warnings": ["Nothing tests how far the two crystals would react in time, or whether this interface could be grown. Other faces, endings or oxygen contents can give very different values."], "caution": "Some of these results are doubtful; see the notes after them.", "substrate": {"formula": "ZnSb2O6", "space_group": "P4_2/mnm", "lattice_lengths_A": [4.668, 4.668, 9.299], "face": "(101)", "cells_in_the_ending": 1, "outer_planes_before_relaxing": "ZnO₂, Sb₂O₄ at 1.5 Å, Sb₂O₄ at 2.9 Å (the cut goes through a plane of Zn₂O₄, and leaves it partly filled, with ZnO₂)", "on_the_relaxed_bare_face": "each element's outermost atom lies at a depth of 0.0 Å for O, 0.4 Å for Zn and 1.6 Å for Sb", "hse06_gap_eV": 2.81, "r2scan_rvv10_gap_without_spin_orbit_coupling_eV": 1.65, "spin_orbit_coupling_included": true, "bare_ionisation_energy_eV": 9.01, "bare_electron_affinity_eV": 6.2}, "film": {"formula": "ThNi2", "space_group": "P6/mmm", "lattice_lengths_A": [4.066, 4.066, 3.759], "face": "(10-10)", "cells_in_the_ending": 1, "outer_planes_before_relaxing": "Th, Ni at 1.2 Å, Ni at 2.3 Å", "on_the_relaxed_bare_face": "each element's outermost atom lies at a depth of 0.0 Å for Th and 0.6 Å for Ni", "note": "The lattice lengths are the unstrained crystal's, and the bare levels the strained film's.", "bare_work_function_eV": 2.96}, "fit": "6 cells of ThNi₂(10-10) on 2 of ZnSb₂O₆(101), with [2-42-3] along [010], in 97.1 Å² and 252 atoms; the film is strained by +4.8% and +1.1% in the plane and −4.9% along its normal", "values": {"electron_barrier_eV": -0.77, "hole_barrier_eV": 3.58, "work_of_separation_J_per_m2": 3.89, "shortest_distance_across_A": 1.96, "interface_dipole_eV": -2.47}, "standard_errors": {"electron_barrier_eV": 0.77, "hole_barrier_eV": 0.77, "interface_dipole_eV": 0.77}, "definitions": {"electron_barrier_eV": "The substrate's conduction edge less the Fermi level.", "hole_barrier_eV": "The Fermi level less the substrate's valence edge.", "work_of_separation_J_per_m2": "The energy to part the interface into two relaxed slabs, with the film still strained.", "shortest_distance_across_A": "The shortest distance between an atom of the substrate and one of the film.", "interface_dipole_eV": "How far joining raises the film's levels against the substrate's, from where a common vacuum level puts them.", "standard_errors": "Rough allowances for tied endings, a field in a slab, charge in r²SCAN's bands or a semimetal's gap on the k-mesh. They aren't statistical, and leave out the method's own error."}, "search": ["the learned potential PET-MAD, with D3's dispersion, relaxed 48 placings of 3 pairs of endings, and has a work of separation of 3.96 J/m² for this one", "ZnSb₂O₆ ends, before relaxing and in one cell of its face, in ZnO₂, Sb₂O₄ at 1.5 Å, Sb₂O₄ at 2.9 Å (the cut goes through a plane of Zn₂O₄, and leaves it partly filled, with ZnO₂)", "ThNi₂ ends, before relaxing and in one cell of its face, in Th, Ni at 1.2 Å, Ni at 2.3 Å"], "other_endings": ["in the same DFT with ThNi₂ ending in Ni, Th at 1.2 Å, Ni at 2.3 Å, which ranks 0.27 J/m² behind: electron barrier −0.45 eV, hole barrier 3.26 eV, dipole −2.21 eV and work of separation 3.55 J/m², with a bare work function of 3.54 eV for ThNi₂ and Ni–O nearest across (its joined cell's furthest atom, of Ni, moved 2.22 Å; less sure, for charge in r²SCAN's own bands, a negative barrier, a rearranged joined cell, a rearranged bare slab and the start of a reaction or of mixing)", "in the same DFT with ThNi₂ ending in Ni, Ni at 1.2 Å, Th at 2.3 Å, which ranks 1.32 J/m² behind: electron barrier −0.18 eV, hole barrier 2.99 eV, dipole −1.33 eV and work of separation 2.55 J/m², with a bare work function of 4.69 eV for ThNi₂ and Ni–O nearest across (its joined cell's furthest atom, of Th, moved 1.87 Å; less sure, for charge in r²SCAN's own bands, a negative barrier, a rearranged joined cell, a rearranged bare slab and the start of a reaction or of mixing)"], "bonding": "shortest distance across 1.96 Å (Ni–O, the film's atom first); contacts within 1.17 times their covalent radii and 0.7 Å of both atoms' shortest: Ni–O 3.1 per nm² at 1.96–2.07 Å, Th–O 17.5 per nm² at 2.26–2.72 Å, Ni–Zn 1.0 per nm² at 2.39 Å, Ni–Sb 1.0 per nm² at 2.67 Å", "structure": {"cell_A": [[-9.335, 0.0, 0.0], [-4.668, -10.405, 0.0], [0.0, 0.0, 48.0]], "symbols": "O Zn O O O Sb Sb O O O O Sb Sb O O O O Zn Zn O O O O Sb Sb O O O O Sb Sb O O O O Zn Zn O O O O Sb Sb O O O O Sb Sb O O O O Zn Zn O O O O Sb Sb O O O O Sb Sb O O O O Zn Zn O O O O Sb Sb O O O O Sb Sb O O O Zn O O Zn O O O Sb Sb O O O O Sb Sb O O O O Zn Zn O O O O Sb Sb O O O O Sb Sb O O O O Zn Zn O O O O Sb Sb O O O O Sb Sb O O O O Zn Zn O O O O Sb Sb O O O O Sb Sb O O O O Zn Zn O O O O Sb Sb O O O O Sb Sb O O O Zn O Ni Ni Th Ni Ni Th Ni Ni Th Ni Ni Th Ni Ni Th Ni Ni Th Ni Ni Th Ni Ni Th Ni Ni Th Ni Ni Th Ni Ni Th Ni Ni Th Ni Ni Th Ni Ni Th Ni Ni Th Ni Ni Th Ni Ni Th Ni Ni Th Ni Ni Th Ni Ni Th Ni Ni Th Ni Ni Th Ni Ni Th Ni Ni Th", "substrate_atoms": 180, "positions_from_the_learned_potential_A": [[-5.21, -10.14, 6.95], [-9.18, -8.33, 7.36], [-8.23, -6.68, 7.11], [-6.06, -7.71, 8.52], [-5.53, -2.47, 8.3], [-9.42, -0.68, 8.53], [-7.21, -5.99, 8.56], [-7.94, -4.21, 8.57], [-8.19, -9.49, 8.7], [-5.97, -0.03, 9.89], [-5.61, -5.27, 9.55], [-9.34, -3.51, 9.78], [-6.95, -8.72, 9.98], [-7.94, -6.99, 10.09], [-8.38, -1.73, 9.89], [-5.59, -8.08, 11.24], [-6.06, -2.95, 11.15], [-9.35, -6.22, 11.32], [-7.02, -1.12, 11.29], [-8.41, -4.41, 11.34], [-7.91, -9.65, 11.44], [-6.12, -5.63, 12.57], [-5.56, -0.43, 12.6], [-9.34, -9.04, 12.68], [-7.0, -3.84, 12.68], [-7.93, -2.1, 12.85], [-8.41, -7.3, 12.85], [-6.07, -8.37, 13.91], [-5.6, -3.17, 13.91], [-9.34, -1.43, 14.08], [-7.0, -6.63, 14.08], [-7.89, -4.84, 14.17], [-8.45, -10.04, 14.17], [-5.6, -6.04, 15.36], [-6.07, -0.84, 15.36], [-9.34, -4.19, 15.46], [-7.0, -9.39, 15.46], [-8.41, -2.33, 15.57], [-7.93, -7.53, 15.57], [-6.12, -3.54, 16.76], [-5.55, -8.74, 16.76], [-9.34, -6.95, 16.85], [-7.0, -1.75, 16.85], [-7.93, -0.01, 17.02], [-8.41, -5.21, 17.02], [-6.07, -6.27, 18.08], [-5.6, -1.07, 18.08], [-9.34, -9.74, 18.25], [-7.0, -4.53, 18.25], [-7.89, -2.74, 18.34], [-8.45, -7.95, 18.34], [-5.6, -3.95, 19.53], [-6.07, -9.15, 19.53], [-9.34, -2.09, 19.64], [-7.0, -7.3, 19.64], [-8.41, -0.24, 19.75], [-7.93, -5.44, 19.75], [-6.12, -1.44, 20.93], [-5.55, -6.65, 20.93], [-9.34, -4.86, 21.02], [-7.0, -10.06, 21.02], [-7.93, -8.32, 21.19], [-8.41, -3.12, 21.19], [-6.07, -4.18, 22.25], [-5.6, -9.38, 22.25], [-9.32, -7.64, 22.37], [-7.01, -2.43, 22.38], [-7.88, -0.64, 22.56], [-8.44, -5.84, 22.52], [-5.54, -1.86, 23.59], [-6.01, -7.09, 23.78], [-4.72, -0.01, 23.74], [-6.93, -5.25, 23.74], [-8.42, -8.62, 23.87], [-7.83, -3.32, 24.04], [-6.2, -9.84, 25.27], [-5.57, -4.6, 25.24], [-9.17, -2.62, 25.3], [-7.05, -8.08, 25.15], [-7.99, -6.32, 25.17], [-8.48, -0.76, 25.46], [-6.18, -2.0, 26.18], [-5.98, -7.33, 26.68], [-9.01, -5.79, 26.71], [-7.01, -0.13, 26.61], [-8.02, -8.8, 26.77], [-8.49, -3.08, 27.2], [-5.99, -4.62, 28.11], [-6.67, -2.74, 27.89], [-7.9, -0.39, 30.0], [-9.88, -10.14, 6.95], [-4.51, -8.33, 7.36], [-3.56, -6.68, 7.11], [-10.72, -7.71, 8.52], [-10.19, -2.47, 8.3], [-4.75, -0.68, 8.53], [-11.87, -5.99, 8.56], [-3.28, -4.21, 8.57], [-12.86, -9.49, 8.7], [-1.3, -0.03, 9.89], [-10.28, -5.27, 9.55], [-4.67, -3.51, 9.78], [-11.62, -8.72, 9.98], [-3.27, -6.99, 10.09], [-3.71, -1.73, 9.89], [-10.26, -8.08, 11.24], [-1.39, -2.95, 11.15], [-4.68, -6.22, 11.32], [-2.35, -1.12, 11.29], [-3.75, -4.41, 11.34], [-12.58, -9.65, 11.44], [-10.79, -5.63, 12.57], [-0.89, -0.43, 12.6], [-4.67, -9.04, 12.68], [-2.33, -3.84, 12.68], [-3.26, -2.1, 12.85], [-3.74, -7.3, 12.85], [-10.74, -8.37, 13.91], [-10.27, -3.17, 13.91], [-4.67, -1.43, 14.08], [-11.67, -6.63, 14.08], [-3.22, -4.84, 14.17], [-13.12, -10.04, 14.17], [-10.27, -6.04, 15.36], [-1.4, -0.84, 15.36], [-4.67, -4.19, 15.46], [-11.67, -9.39, 15.46], [-3.74, -2.33, 15.57], [-12.6, -7.53, 15.57], [-10.78, -3.54, 16.76], [-10.22, -8.74, 16.76], [-4.67, -6.95, 16.85], [-2.33, -1.75, 16.85], [-3.26, -0.01, 17.02], [-3.74, -5.21, 17.02], [-10.74, -6.27, 18.08], [-0.93, -1.07, 18.08], [-4.67, -9.74, 18.25], [-2.33, -4.53, 18.25], [-3.22, -2.74, 18.34], [-3.78, -7.95, 18.34], [-10.27, -3.95, 19.53], [-10.74, -9.15, 19.53], [-4.67, -2.09, 19.64], [-11.67, -7.3, 19.64], [-3.74, -0.24, 19.75], [-3.26, -5.44, 19.75], [-1.45, -1.44, 20.93], [-10.22, -6.65, 20.93], [-4.67, -4.86, 21.02], [-11.67, -10.06, 21.02], [-12.6, -8.32, 21.19], [-3.74, -3.12, 21.19], [-10.74, -4.18, 22.25], [-10.27, -9.38, 22.25], [-4.67, -7.65, 22.38], [-2.32, -2.43, 22.42], [-3.17, -0.64, 22.57], [-3.81, -5.85, 22.53], [-0.89, -1.88, 23.79], [-10.64, -6.97, 23.72], [-4.75, -10.39, 23.78], [-11.66, -5.21, 23.67], [-13.09, -8.53, 23.93], [-3.18, -3.35, 24.04], [-10.78, -9.6, 25.12], [-10.04, -4.48, 25.43], [-4.74, -2.77, 25.12], [-11.7, -7.83, 25.13], [-3.24, -6.07, 25.25], [-3.85, -0.99, 25.35], [-1.32, -2.06, 26.6], [-10.47, -7.09, 26.6], [-4.75, -5.76, 26.69], [-2.62, -0.42, 26.75], [-12.54, -8.52, 26.79], [-3.88, -3.28, 26.86], [-11.47, -4.92, 28.37], [-2.12, -3.94, 26.62], [-2.08, -2.5, 29.7], [-12.99, -9.46, 41.05], [-5.6, -10.33, 40.2], [-4.43, -7.72, 39.17], [-11.04, -8.58, 37.9], [-12.99, -9.45, 36.92], [-6.37, -8.58, 35.77], [-12.98, -9.44, 34.61], [-5.59, -10.36, 33.52], [-4.43, -7.76, 32.54], [-11.1, -8.46, 31.24], [-13.34, -9.05, 30.11], [-11.76, -7.11, 28.72], [-2.88, -0.79, 41.05], [-4.82, -1.66, 40.2], [-8.32, -9.45, 39.17], [-5.6, -10.32, 37.9], [-2.87, -0.78, 36.92], [-10.26, -10.31, 35.77], [-2.87, -0.77, 34.61], [-4.82, -1.59, 33.63], [-8.28, -9.41, 32.39], [-5.94, -10.13, 31.18], [-2.95, -0.64, 29.61], [-6.75, -8.45, 28.87], [-6.77, -2.52, 41.05], [-8.71, -3.39, 40.2], [-7.54, -0.78, 39.17], [-4.82, -1.64, 37.9], [-6.76, -2.51, 36.92], [-9.48, -1.64, 35.77], [-6.76, -2.5, 34.61], [-8.71, -3.39, 33.68], [-7.68, -0.79, 32.4], [-4.73, -1.59, 31.31], [-6.7, -2.59, 30.32], [-10.28, -10.36, 29.49], [-10.66, -4.26, 41.05], [-3.27, -5.12, 40.2], [-2.1, -2.51, 39.17], [-8.71, -3.38, 37.9], [-10.65, -4.24, 36.92], [-4.04, -3.37, 35.77], [-10.65, -4.24, 34.61], [-3.24, -5.08, 33.65], [-2.05, -2.47, 32.19], [-8.77, -3.41, 31.37], [-10.47, -4.57, 30.07], [-9.43, -1.73, 28.98], [-5.21, -5.99, 41.05], [-7.16, -6.86, 40.2], [-5.99, -4.25, 39.17], [-3.26, -5.11, 37.9], [-5.21, -5.98, 36.92], [-7.93, -5.11, 35.77], [-5.2, -5.97, 34.61], [-7.16, -6.84, 33.63], [-5.89, -4.22, 32.54], [-3.27, -5.28, 31.32], [-4.89, -6.67, 30.21], [-4.05, -3.65, 29.23], [-9.1, -7.73, 41.05], [-11.05, -8.59, 40.2], [-9.88, -5.98, 39.17], [-7.15, -6.85, 37.9], [-9.1, -7.71, 36.92], [-11.82, -6.84, 35.77], [-9.09, -7.71, 34.61], [-11.0, -8.63, 33.58], [-9.93, -6.0, 32.44], [-7.07, -6.92, 31.31], [-9.18, -7.52, 30.11], [-7.71, -5.07, 29.53]], "relaxed_positions_A": [[-5.21, -10.14, 6.95], [-9.18, -8.33, 7.36], [-8.23, -6.68, 7.11], [-6.06, -7.71, 8.52], [-5.53, -2.47, 8.3], [-9.42, -0.68, 8.53], [-7.21, -5.99, 8.56], [-7.94, -4.21, 8.57], [-8.19, -9.49, 8.7], [-5.97, -0.03, 9.89], [-5.61, -5.27, 9.55], [-9.34, -3.51, 9.78], [-6.95, -8.72, 9.98], [-7.94, -6.99, 10.09], [-8.38, -1.73, 9.89], [-5.59, -8.08, 11.24], [-6.06, -2.95, 11.15], [-9.35, -6.22, 11.32], [-7.02, -1.12, 11.29], [-8.41, -4.41, 11.34], [-7.91, -9.65, 11.44], [-6.12, -5.63, 12.57], [-5.56, -0.43, 12.6], [-9.34, -9.04, 12.68], [-7.0, -3.84, 12.68], [-7.93, -2.1, 12.85], [-8.41, -7.3, 12.85], [-6.07, -8.37, 13.91], [-5.6, -3.17, 13.91], [-9.34, -1.43, 14.08], [-7.0, -6.63, 14.08], [-7.89, -4.84, 14.17], [-8.45, -10.04, 14.17], [-5.6, -6.04, 15.36], [-6.07, -0.84, 15.36], [-9.34, -4.19, 15.46], [-7.0, -9.39, 15.46], [-8.41, -2.33, 15.57], [-7.93, -7.53, 15.57], [-6.12, -3.54, 16.76], [-5.55, -8.74, 16.76], [-9.34, -6.95, 16.85], [-7.0, -1.75, 16.85], [-7.93, -0.01, 17.02], [-8.41, -5.21, 17.02], [-6.07, -6.27, 18.08], [-5.6, -1.07, 18.08], [-9.34, -9.74, 18.25], [-7.0, -4.53, 18.25], [-7.89, -2.74, 18.34], [-8.45, -7.95, 18.34], [-5.6, -3.95, 19.53], [-6.07, -9.15, 19.53], [-9.34, -2.09, 19.64], [-7.0, -7.3, 19.64], [-8.41, -0.24, 19.75], [-7.93, -5.44, 19.75], [-6.12, -1.44, 20.93], [-5.55, -6.65, 20.93], [-9.34, -4.86, 21.02], [-7.0, -10.06, 21.02], [-7.93, -8.32, 21.19], [-8.41, -3.12, 21.19], [-6.07, -4.18, 22.25], [-5.6, -9.38, 22.25], [-9.32, -7.64, 22.4], [-7.01, -2.43, 22.4], [-7.89, -0.64, 22.53], [-8.43, -5.85, 22.51], [-5.54, -1.86, 23.6], [-6.02, -7.11, 23.78], [-4.72, 0.0, 23.78], [-6.92, -5.25, 23.76], [-8.42, -8.62, 23.89], [-7.85, -3.32, 24.02], [-6.2, -9.84, 25.28], [-5.55, -4.59, 25.22], [-9.19, -2.62, 25.28], [-7.04, -8.09, 25.18], [-7.98, -6.33, 25.2], [-8.46, -0.79, 25.37], [-6.13, -1.95, 26.22], [-5.95, -7.32, 26.66], [-9.04, -5.77, 26.7], [-7.11, -0.13, 26.64], [-8.0, -8.81, 26.81], [-8.47, -3.1, 27.11], [-6.1, -4.72, 27.95], [-6.63, -2.79, 27.86], [-7.74, -0.52, 30.06], [-9.88, -10.14, 6.95], [-4.51, -8.33, 7.36], [-3.56, -6.68, 7.11], [-10.72, -7.71, 8.52], [-10.19, -2.47, 8.3], [-4.75, -0.68, 8.53], [-11.87, -5.99, 8.56], [-3.28, -4.21, 8.57], [-12.86, -9.49, 8.7], [-1.3, -0.03, 9.89], [-10.28, -5.27, 9.55], [-4.67, -3.51, 9.78], [-11.62, -8.72, 9.98], [-3.27, -6.99, 10.09], [-3.71, -1.73, 9.89], [-10.26, -8.08, 11.24], [-1.39, -2.95, 11.15], [-4.68, -6.22, 11.32], [-2.35, -1.12, 11.29], [-3.75, -4.41, 11.34], [-12.58, -9.65, 11.44], [-10.79, -5.63, 12.57], [-0.89, -0.43, 12.6], [-4.67, -9.04, 12.68], [-2.33, -3.84, 12.68], [-3.26, -2.1, 12.85], [-3.74, -7.3, 12.85], [-10.74, -8.37, 13.91], [-10.27, -3.17, 13.91], [-4.67, -1.43, 14.08], [-11.67, -6.63, 14.08], [-3.22, -4.84, 14.17], [-13.12, -10.04, 14.17], [-10.27, -6.04, 15.36], [-1.4, -0.84, 15.36], [-4.67, -4.19, 15.46], [-11.67, -9.39, 15.46], [-3.74, -2.33, 15.57], [-12.6, -7.53, 15.57], [-10.78, -3.54, 16.76], [-10.22, -8.74, 16.76], [-4.67, -6.95, 16.85], [-2.33, -1.75, 16.85], [-3.26, -0.01, 17.02], [-3.74, -5.21, 17.02], [-10.74, -6.27, 18.08], [-0.93, -1.07, 18.08], [-4.67, -9.74, 18.25], [-2.33, -4.53, 18.25], [-3.22, -2.74, 18.34], [-3.78, -7.95, 18.34], [-10.27, -3.95, 19.53], [-10.74, -9.15, 19.53], [-4.67, -2.09, 19.64], [-11.67, -7.3, 19.64], [-3.74, -0.24, 19.75], [-3.26, -5.44, 19.75], [-1.45, -1.44, 20.93], [-10.22, -6.65, 20.93], [-4.67, -4.86, 21.02], [-11.67, -10.06, 21.02], [-12.6, -8.32, 21.19], [-3.74, -3.12, 21.19], [-10.74, -4.18, 22.25], [-10.27, -9.38, 22.25], [-4.66, -7.65, 22.4], [-2.33, -2.43, 22.43], [-3.19, -0.64, 22.55], [-3.8, -5.85, 22.51], [-0.91, -1.88, 23.76], [-10.65, -6.99, 23.73], [-4.78, -10.38, 23.79], [-11.65, -5.21, 23.69], [-13.07, -8.53, 23.92], [-3.2, -3.36, 24.02], [-10.82, -9.61, 25.16], [-10.06, -4.49, 25.41], [-4.73, -2.76, 25.14], [-11.7, -7.84, 25.15], [-3.24, -6.09, 25.24], [-3.78, -1.0, 25.35], [-1.33, -2.05, 26.6], [-10.45, -7.11, 26.6], [-4.76, -5.73, 26.7], [-2.64, -0.42, 26.83], [-12.57, -8.53, 26.8], [-3.89, -3.35, 26.85], [-11.39, -4.9, 28.36], [-2.09, -3.92, 26.67], [-2.04, -2.51, 29.76], [-12.86, -9.4, 41.07], [-5.47, -10.27, 40.22], [-4.3, -7.66, 39.2], [-10.91, -8.52, 37.93], [-12.85, -9.39, 36.94], [-6.24, -8.52, 35.8], [-12.84, -9.38, 34.64], [-5.47, -10.28, 33.5], [-4.32, -7.73, 32.47], [-11.0, -8.46, 31.24], [-13.22, -9.13, 30.11], [-11.74, -7.09, 28.76], [-2.74, -0.73, 41.07], [-4.69, -1.6, 40.22], [-8.19, -9.39, 39.2], [-5.46, -10.26, 37.93], [-2.74, -0.72, 36.94], [-10.13, -10.25, 35.8], [-2.73, -0.71, 34.64], [-4.66, -1.59, 33.64], [-8.21, -9.42, 32.38], [-5.85, -10.16, 31.15], [-2.86, -0.63, 29.48], [-6.6, -8.42, 28.89], [-6.63, -2.47, 41.07], [-8.58, -3.33, 40.22], [-7.41, -0.72, 39.2], [-4.68, -1.59, 37.93], [-6.63, -2.45, 36.94], [-9.35, -1.58, 35.8], [-6.62, -2.45, 34.64], [-8.58, -3.32, 33.69], [-7.52, -0.75, 32.41], [-4.69, -1.53, 31.32], [-6.66, -2.59, 30.24], [-10.2, -10.34, 29.41], [-10.52, -4.2, 41.07], [-3.13, -5.07, 40.22], [-1.96, -2.46, 39.2], [-8.57, -3.32, 37.93], [-10.52, -4.19, 36.94], [-3.9, -3.32, 35.8], [-10.51, -4.18, 34.64], [-3.11, -5.02, 33.6], [-1.99, -2.45, 32.2], [-8.7, -3.44, 31.4], [-10.38, -4.5, 30.03], [-9.35, -1.78, 28.97], [-5.08, -5.94, 41.07], [-7.02, -6.8, 40.22], [-5.85, -4.19, 39.2], [-3.13, -5.06, 37.93], [-5.07, -5.92, 36.94], [-7.79, -5.05, 35.8], [-5.07, -5.92, 34.64], [-7.01, -6.79, 33.69], [-5.78, -4.18, 32.54], [-3.15, -5.29, 31.29], [-4.9, -6.53, 30.22], [-4.03, -3.61, 29.25], [-8.97, -7.67, 41.07], [-10.91, -8.54, 40.22], [-9.74, -5.93, 39.2], [-7.02, -6.79, 37.93], [-8.96, -7.66, 36.94], [-11.68, -6.79, 35.8], [-8.96, -7.65, 34.64], [-10.9, -8.53, 33.6], [-9.82, -5.96, 32.44], [-7.0, -6.98, 31.39], [-9.07, -7.58, 30.18], [-7.64, -5.12, 29.55]], "largest_force_eV_per_A": 0.049}, "notes_on_the_results": {"warnings": ["ZnSb₂O₆'s bare levels, and so the dipole, are those of its partly filled plane, and may be far from a real surface's. So may the line-up, where the crystals hardly bond.", "The Fermi level has reached r²SCAN's own conduction band, whose carriers hold it back, so the barriers are less sure. The edges are read just behind the relaxed atoms.", "A negative barrier's size isn't reliable, since the edges were corrected after the charge had settled, and the k-mesh misses the band's extremum. It means that there is little or no barrier, and that the other is about the gap.", "The joined cell has rearranged, moving an atom of O in ZnSb₂O₆ by 2.4 Å, and another search could end elsewhere.", "The crystals have begun to react or mix, and the values include that. These atoms have lost at least half of their shortest bonds to their own crystal, and are bonded to the other: 3 O of ZnSb₂O₆ (from Sb to Ni)."]}, "run_times": ["structure search with the learned potential PET-MAD and D3 (252 atoms): 1,731 s on 16 vCPUs (AMD EPYC).", "r²SCAN+rVV10 potentials and edges of a bulk crystal in our DFT code (18 atoms): 7 s on 16 vCPUs (AMD EPYC).", "HSE06 band edges of a bulk crystal in our DFT code (18 atoms): 8 s on 16 vCPUs (AMD EPYC).", "r²SCAN+rVV10 relaxation of a slab in our DFT code, 7 runs (72 to 252 atoms): 107 to 1,952 s each on 16 vCPUs (AMD EPYC).", "r²SCAN+rVV10 single point of a slab in our DFT code, 3 runs (252 atoms): 654 to 839 s each on 60 vCPUs (Intel Xeon).", "r²SCAN+rVV10 single point of a slab in our DFT code, 4 runs (72 to 180 atoms): 216 to 327 s each on 16 vCPUs (AMD EPYC, Intel Xeon)."]}